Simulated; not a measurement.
{"title": "Electromigration through the bulk of YSi: activation energies and diffusion coefficients", "crystal": {"formula": "YSi", "structure": "CrB type", "space group": "Cmcm (63)", "r²SCAN conventional cell's edges in Å, and its angles": [4.285, 10.562, 3.841, 90.0, 90.0, 90.0]}, "method": "Plane-wave PAW DFT in our DFT code, in a periodic cell of 96 sites, at the perfect crystal's lattice at 0 K, with no spin–orbit coupling or zero-point energy. The learned potential PET-MAD proposed the starting structures, and gives none of the values. Structures and vibrations are r²SCAN's, without spin, with 0.25 eV of Gaussian smearing and k-points about 0.23 Å⁻¹ apart. Energies are single points on an interpolated mesh that is three times as fine, extrapolated from 0.15 eV of smearing to none, each with a search for lower electronic and magnetic states at 0.40 Å⁻¹. PBEsol and RPBE take those structures, scaled to their own volumes of the crystal. The smooth cutoff's middle is 360 eV in r²SCAN and 360 eV in the others. Each energy is corrected to zero pressure, by r²SCAN's stress and bulk modulus. Saddles are from climbing-image elastic bands, and each carrier counts only the lowest routes that were found.", "lab_check": "This method missed its lab check. The main method differed from the measured values of 12 energies of vacancies' formation and migration by 12% on average; 5 elements' activation energies of self-diffusion by 3% on average; 5 elements' diffusion coefficients at high temperatures by a factor of 6.9 on average (all too low); 7 tracers' activation energies in compounds by 27% on average (5 too high); and 4 tracers' diffusion coefficients in compounds by a factor of 110 on average (all too low). Those are in Al, Co, Cu, Mo, MoSi2, Ni2Si, Ni3Al, NiAl, TiAl and W, and we found no firm value for Ru, Rh or Ir. Only the compounds' tracers were outside our limits. Compounds were taken as exactly stoichiometric, though a slight excess of one element can move their energies by more than these misses.", "our_tests": "In r²SCAN, in five or six crystals of high symmetry, cells of over twice the size moved 24 single defects' formation energies by 2% on average (0.13 eV at most), and 10 vacancies' barriers by 2% (0.08 eV). One of those cells' 9 searches for an interstitial missed its lowest form, by 0.2 eV. Denser k-points moved such energies by under 1% on average, and prefactors by up to threefold. A second search, on another potential, repeated 20 of 20 defects' barriers, and VASP's single points differed on 13 by under 1% on average (0.04 eV at most). A search can still miss a lower form or route. ", "about": "A current moves atoms by biasing their diffusion, and this gives that diffusion through the bulk, from the listed carriers alone. Their walks' count of parallel paths can be threefold off. A narrow line's surfaces and boundaries are usually faster. An activation energy is the slope of an Arrhenius plot at 300 °C, and includes the carrier's formation. An element's D is its drift speed under a unit force on its atoms, times kT. It counts only net transport. Cycles that swap like atoms add nothing to it, so a tracer can diffuse many times faster, with a lower activation energy. The faster element's drift first changes the composition, while a void needs whole formula units to leave, whose D is that with the composition kept. The divacancy has one vacancy of each element, and an antisite's vacancy is on the sites that the antisite has joined. Defects are dilute and in equilibrium, which a real film may be far from at 400 °C or less. All methods take their entropies from r²SCAN's classical harmonic vibrations, with any under 1.0 THz raised to that, and with an even thermal expansion to first order. Electrons' and spins' entropies are left out. A compound's formation energies are effective ones: the slope of the Arrhenius plot of a defect's number at 300 °C, at a fixed composition, which is about zero for the defect that holds an excess. An excess of either element is held in solution, though a real crystal may shed it as another phase. The temperatures stand for a working chip, an accelerated test and the hottest step in making its wiring, at zero pressure. The current's force isn't calculated here.", "by composition": {"stoichiometric": {"along a": {"each carrier's activation energy at its limiting saddle, eV": {"Si vacancy": {"r²SCAN": 6.27, "PBEsol": 6.51, "RPBE": 5.8}, "Y vacancy": {"r²SCAN": 4.24, "PBEsol": 4.42, "RPBE": 3.96}, "Si antisite with a vacancy": {"r²SCAN": 6.11, "PBEsol": 6.1, "RPBE": 5.66}, "Y antisite with a vacancy": {"r²SCAN": 8.73, "PBEsol": 9.03, "RPBE": 8.16}, "divacancy": {"r²SCAN": 5.47, "PBEsol": 5.65, "RPBE": 4.99}, "Si interstitial": {"r²SCAN": 4.41, "PBEsol": 4.18, "RPBE": 4.15}, "Y interstitial": {"r²SCAN": 7.37, "PBEsol": 7.0, "RPBE": 7.04}}, "Si": {"set mainly, in r²SCAN at 300 °C, by the": "Si interstitial", "activation energy, eV": {"r²SCAN": 4.41, "PBEsol": 4.18, "RPBE": 4.15, "spread": "0.25 eV, or 6% of their mean size"}, "r²SCAN prefactor, cm²/s": 1.0, "r²SCAN activation volume, in atoms' volumes": 0.2, "log10 of D, in cm²/s": {"100 °C": {"r²SCAN": -59.4, "PBEsol": -56.6, "RPBE": -56.0, "spread": 3.4}, "300 °C": {"r²SCAN": -38.7, "PBEsol": -36.9, "RPBE": -36.4, "spread": 2.3}, "400 °C": {"r²SCAN": -32.9, "PBEsol": -31.4, "RPBE": -31.0, "spread": 1.9}}}, "Y": {"set mainly, in r²SCAN at 300 °C, by the": "Y vacancy", "activation energy, eV": {"r²SCAN": 4.24, "PBEsol": 4.42, "RPBE": 3.96, "spread": "0.46 eV, or 11% of their mean size"}, "r²SCAN prefactor, cm²/s": 0.4, "r²SCAN activation volume, in atoms' volumes": 1.18, "log10 of D, in cm²/s": {"100 °C": {"r²SCAN": -57.7, "PBEsol": -60.4, "RPBE": -53.9, "spread": 6.5}, "300 °C": {"r²SCAN": -37.7, "PBEsol": -39.5, "RPBE": -35.3, "spread": 4.2}, "400 °C": {"r²SCAN": -32.2, "PBEsol": -33.7, "RPBE": -30.1, "spread": 3.6}}}, "whole formula units": {"set mainly, in r²SCAN at 300 °C, by the": "Si interstitial", "activation energy, eV": {"r²SCAN": 4.39, "PBEsol": 4.42, "RPBE": 4.14, "spread": "0.28 eV, or 7% of their mean size"}, "r²SCAN prefactor, cm²/s": 2.0, "r²SCAN activation volume, in atoms' volumes": 0.3, "log10 of D, in cm²/s": {"100 °C": {"r²SCAN": -59.1, "PBEsol": -60.1, "RPBE": -55.7, "spread": 4.4}, "300 °C": {"r²SCAN": -38.4, "PBEsol": -39.2, "RPBE": -36.2, "spread": 3.0}, "400 °C": {"r²SCAN": -32.7, "PBEsol": -33.4, "RPBE": -30.8, "spread": 2.6}}}}, "along b": {"each carrier's activation energy at its limiting saddle, eV": {"Si vacancy": {"r²SCAN": 6.38, "PBEsol": 6.66, "RPBE": 5.91}, "Y vacancy": {"r²SCAN": 4.7, "PBEsol": 4.93, "RPBE": 4.39}, "Si antisite with a vacancy": {"r²SCAN": 6.2, "PBEsol": 6.17, "RPBE": 5.76}, "Y antisite with a vacancy": {"r²SCAN": 9.33, "PBEsol": 9.38, "RPBE": 8.64}, "divacancy": {"r²SCAN": 5.47, "PBEsol": 5.65, "RPBE": 4.99}, "Si interstitial": {"r²SCAN": 4.41, "PBEsol": 4.18, "RPBE": 4.15}, "Y interstitial": {"r²SCAN": 8.01, "PBEsol": 7.78, "RPBE": 7.68}}, "Si": {"set mainly, in r²SCAN at 300 °C, by the": "Si interstitial", "activation energy, eV": {"r²SCAN": 4.4, "PBEsol": 4.17, "RPBE": 4.15, "spread": "0.26 eV, or 6% of their mean size"}, "r²SCAN prefactor, cm²/s": 6.0, "r²SCAN activation volume, in atoms' volumes": 0.2, "log10 of D, in cm²/s": {"100 °C": {"r²SCAN": -58.7, "PBEsol": -55.9, "RPBE": -55.2, "spread": 3.5}, "300 °C": {"r²SCAN": -37.9, "PBEsol": -36.1, "RPBE": -35.7, "spread": 2.2}, "400 °C": {"r²SCAN": -32.1, "PBEsol": -30.7, "RPBE": -30.2, "spread": 1.9}}}, "Y": {"set mainly, in r²SCAN at 300 °C, by the": "Y vacancy", "activation energy, eV": {"r²SCAN": 4.7, "PBEsol": 4.93, "RPBE": 4.39, "spread": "0.54 eV, or 12% of their mean size"}, "r²SCAN prefactor, cm²/s": 4.0, "r²SCAN activation volume, in atoms' volumes": 1.51, "log10 of D, in cm²/s": {"100 °C": {"r²SCAN": -63.0, "PBEsol": -66.3, "RPBE": -58.8, "spread": 7.5}, "300 °C": {"r²SCAN": -40.8, "PBEsol": -43.0, "RPBE": -38.1, "spread": 4.9}, "400 °C": {"r²SCAN": -34.6, "PBEsol": -36.5, "RPBE": -32.3, "spread": 4.2}}}, "whole formula units": {"set mainly, in r²SCAN at 300 °C, by the": "Y vacancy", "activation energy, eV": {"r²SCAN": 4.7, "PBEsol": 4.93, "RPBE": 4.39, "spread": "0.54 eV, or 12% of their mean size"}, "r²SCAN prefactor, cm²/s": 7.0, "r²SCAN activation volume, in atoms' volumes": 1.51, "log10 of D, in cm²/s": {"100 °C": {"r²SCAN": -62.7, "PBEsol": -66.0, "RPBE": -58.5, "spread": 7.5}, "300 °C": {"r²SCAN": -40.5, "PBEsol": -42.7, "RPBE": -37.8, "spread": 4.9}, "400 °C": {"r²SCAN": -34.3, "PBEsol": -36.2, "RPBE": -32.0, "spread": 4.2}}}}, "along c": {"each carrier's activation energy at its limiting saddle, eV": {"Si vacancy": {"r²SCAN": 3.02, "PBEsol": 3.12, "RPBE": 2.75}, "Y vacancy": {"r²SCAN": 4.24, "PBEsol": 4.42, "RPBE": 3.96}, "Si antisite with a vacancy": {"r²SCAN": 6.11, "PBEsol": 6.1, "RPBE": 5.66}, "Y antisite with a vacancy": {"r²SCAN": 7.72, "PBEsol": 7.8, "RPBE": 7.19}, "divacancy": {"r²SCAN": 4.91, "PBEsol": 5.18, "RPBE": 4.53}, "Si interstitial": {"r²SCAN": 3.99, "PBEsol": 3.76, "RPBE": 3.73}, "Y interstitial": {"r²SCAN": 7.79, "PBEsol": 7.43, "RPBE": 7.52}}, "Si": {"set mainly, in r²SCAN at 300 °C, by the": "Si vacancy", "activation energy, eV": {"r²SCAN": 3.02, "PBEsol": 3.12, "RPBE": 2.75, "spread": "0.37 eV, or 13% of their mean size"}, "r²SCAN prefactor, cm²/s": 0.08, "r²SCAN activation volume, in atoms' volumes": 0.92, "log10 of D, in cm²/s": {"100 °C": {"r²SCAN": -41.9, "PBEsol": -43.1, "RPBE": -38.2, "spread": 4.9}, "300 °C": {"r²SCAN": -27.7, "PBEsol": -28.4, "RPBE": -25.3, "spread": 3.1}, "400 °C": {"r²SCAN": -23.7, "PBEsol": -24.3, "RPBE": -21.7, "spread": 2.6}}}, "Y": {"set mainly, in r²SCAN at 300 °C, by the": "Y vacancy", "activation energy, eV": {"r²SCAN": 4.24, "PBEsol": 4.42, "RPBE": 3.96, "spread": "0.46 eV, or 11% of their mean size"}, "r²SCAN prefactor, cm²/s": 0.3, "r²SCAN activation volume, in atoms' volumes": 1.18, "log10 of D, in cm²/s": {"100 °C": {"r²SCAN": -57.8, "PBEsol": -60.4, "RPBE": -54.0, "spread": 6.4}, "300 °C": {"r²SCAN": -37.8, "PBEsol": -39.6, "RPBE": -35.4, "spread": 4.2}, "400 °C": {"r²SCAN": -32.3, "PBEsol": -33.8, "RPBE": -30.2, "spread": 3.6}}}, "whole formula units": {"set mainly, in r²SCAN at 300 °C, by the": "Y vacancy", "activation energy, eV": {"r²SCAN": 4.24, "PBEsol": 4.42, "RPBE": 3.96, "spread": "0.46 eV, or 11% of their mean size"}, "r²SCAN prefactor, cm²/s": 0.6, "r²SCAN activation volume, in atoms' volumes": 1.18, "log10 of D, in cm²/s": {"100 °C": {"r²SCAN": -57.5, "PBEsol": -60.1, "RPBE": -53.7, "spread": 6.4}, "300 °C": {"r²SCAN": -37.5, "PBEsol": -39.3, "RPBE": -35.1, "spread": 4.2}, "400 °C": {"r²SCAN": -32.0, "PBEsol": -33.5, "RPBE": -29.9, "spread": 3.6}}}}}, "0.2 at.% more Si": {"along a": {"each carrier's activation energy at its limiting saddle, eV": {"Si vacancy": {"r²SCAN": 7.64, "PBEsol": 7.77, "RPBE": 7.05}, "Y vacancy": {"r²SCAN": 2.87, "PBEsol": 3.16, "RPBE": 2.71}, "Si antisite with a vacancy": {"r²SCAN": 2.01, "PBEsol": 2.31, "RPBE": 1.91}, "Y antisite with a vacancy": {"r²SCAN": 12.83, "PBEsol": 12.82, "RPBE": 11.91}, "divacancy": {"r²SCAN": 5.47, "PBEsol": 5.65, "RPBE": 4.99}, "Si interstitial": {"r²SCAN": 3.04, "PBEsol": 2.92, "RPBE": 2.9}, "Y interstitial": {"r²SCAN": 8.74, "PBEsol": 8.26, "RPBE": 8.29}}, "Si": {"set mainly, in r²SCAN at 300 °C, by the": "Si antisite with a vacancy", "activation energy, eV": {"r²SCAN": 2.01, "PBEsol": 2.37, "RPBE": 1.91, "spread": "0.46 eV, or 22% of their mean size"}, "r²SCAN prefactor, cm²/s": 1e-06, "r²SCAN activation volume, in atoms' volumes": 1.14, "log10 of D, in cm²/s": {"100 °C": {"r²SCAN": -33.1, "PBEsol": -37.7, "RPBE": -31.8, "spread": 5.9}, "300 °C": {"r²SCAN": -23.6, "PBEsol": -26.7, "RPBE": -22.8, "spread": 3.9}, "400 °C": {"r²SCAN": -21.0, "PBEsol": -23.5, "RPBE": -20.3, "spread": 3.2}}}, "Y": {"set mainly, in r²SCAN at 300 °C, by the": "Si antisite with a vacancy", "activation energy, eV": {"r²SCAN": 2.01, "PBEsol": 2.34, "RPBE": 1.91, "spread": "0.43 eV, or 21% of their mean size"}, "r²SCAN prefactor, cm²/s": 5e-06, "r²SCAN activation volume, in atoms' volumes": 1.14, "log10 of D, in cm²/s": {"100 °C": {"r²SCAN": -32.5, "PBEsol": -37.1, "RPBE": -31.2, "spread": 5.9}, "300 °C": {"r²SCAN": -23.0, "PBEsol": -26.1, "RPBE": -22.2, "spread": 3.9}, "400 °C": {"r²SCAN": -20.4, "PBEsol": -23.0, "RPBE": -19.7, "spread": 3.3}}}, "whole formula units": {"set mainly, in r²SCAN at 300 °C, by the": "Y vacancy", "activation energy, eV": {"r²SCAN": 2.92, "PBEsol": 2.92, "RPBE": 2.75, "spread": "0.18 eV, or 6% of their mean size"}, "r²SCAN prefactor, cm²/s": 0.002, "r²SCAN activation volume, in atoms' volumes": 0.84, "log10 of D, in cm²/s": {"100 °C": {"r²SCAN": -42.1, "PBEsol": -41.7, "RPBE": -39.9, "spread": 2.2}, "300 °C": {"r²SCAN": -28.4, "PBEsol": -28.0, "RPBE": -27.1, "spread": 1.3}, "400 °C": {"r²SCAN": -24.6, "PBEsol": -24.2, "RPBE": -23.5, "spread": 1.1}}}}, "along b": {"each carrier's activation energy at its limiting saddle, eV": {"Si vacancy": {"r²SCAN": 7.75, "PBEsol": 7.92, "RPBE": 7.16}, "Y vacancy": {"r²SCAN": 3.33, "PBEsol": 3.67, "RPBE": 3.14}, "Si antisite with a vacancy": {"r²SCAN": 2.1, "PBEsol": 2.39, "RPBE": 2.0}, "Y antisite with a vacancy": {"r²SCAN": 13.43, "PBEsol": 13.17, "RPBE": 12.39}, "divacancy": {"r²SCAN": 5.47, "PBEsol": 5.65, "RPBE": 4.99}, "Si interstitial": {"r²SCAN": 3.04, "PBEsol": 2.92, "RPBE": 2.9}, "Y interstitial": {"r²SCAN": 9.38, "PBEsol": 9.04, "RPBE": 8.93}}, "Si": {"set mainly, in r²SCAN at 300 °C, by the": "Si antisite with a vacancy", "activation energy, eV": {"r²SCAN": 2.12, "PBEsol": 2.48, "RPBE": 2.02, "spread": "0.46 eV, or 21% of their mean size"}, "r²SCAN prefactor, cm²/s": 6e-06, "r²SCAN activation volume, in atoms' volumes": 1.18, "log10 of D, in cm²/s": {"100 °C": {"r²SCAN": -33.8, "PBEsol": -37.7, "RPBE": -32.5, "spread": 5.2}, "300 °C": {"r²SCAN": -23.8, "PBEsol": -26.4, "RPBE": -23.0, "spread": 3.4}, "400 °C": {"r²SCAN": -21.0, "PBEsol": -23.1, "RPBE": -20.4, "spread": 2.7}}}, "Y": {"set mainly, in r²SCAN at 300 °C, by the": "Si antisite with a vacancy", "activation energy, eV": {"r²SCAN": 2.12, "PBEsol": 2.38, "RPBE": 2.02, "spread": "0.37 eV, or 17% of their mean size"}, "r²SCAN prefactor, cm²/s": 3e-05, "r²SCAN activation volume, in atoms' volumes": 1.18, "log10 of D, in cm²/s": {"100 °C": {"r²SCAN": -33.2, "PBEsol": -37.1, "RPBE": -31.9, "spread": 5.2}, "300 °C": {"r²SCAN": -23.2, "PBEsol": -25.9, "RPBE": -22.4, "spread": 3.5}, "400 °C": {"r²SCAN": -20.4, "PBEsol": -22.8, "RPBE": -19.8, "spread": 3.0}}}, "whole formula units": {"set mainly, in r²SCAN at 300 °C, by the": "Si interstitial", "activation energy, eV": {"r²SCAN": 3.03, "PBEsol": 2.9, "RPBE": 2.89, "spread": "0.14 eV, or 5% of their mean size"}, "r²SCAN prefactor, cm²/s": 0.03, "r²SCAN activation volume, in atoms' volumes": 0.17, "log10 of D, in cm²/s": {"100 °C": {"r²SCAN": -42.5, "PBEsol": -41.0, "RPBE": -40.6, "spread": 1.9}, "300 °C": {"r²SCAN": -28.2, "PBEsol": -27.3, "RPBE": -27.0, "spread": 1.2}, "400 °C": {"r²SCAN": -24.2, "PBEsol": -23.5, "RPBE": -23.2, "spread": 1.0}}}}, "along c": {"each carrier's activation energy at its limiting saddle, eV": {"Si vacancy": {"r²SCAN": 4.39, "PBEsol": 4.38, "RPBE": 4.0}, "Y vacancy": {"r²SCAN": 2.87, "PBEsol": 3.16, "RPBE": 2.71}, "Si antisite with a vacancy": {"r²SCAN": 2.01, "PBEsol": 2.31, "RPBE": 1.91}, "Y antisite with a vacancy": {"r²SCAN": 11.82, "PBEsol": 11.58, "RPBE": 10.94}, "divacancy": {"r²SCAN": 4.91, "PBEsol": 5.18, "RPBE": 4.53}, "Si interstitial": {"r²SCAN": 2.62, "PBEsol": 2.5, "RPBE": 2.48}, "Y interstitial": {"r²SCAN": 9.16, "PBEsol": 8.69, "RPBE": 8.77}}, "Si": {"set mainly, in r²SCAN at 300 °C, by the": "Si antisite with a vacancy", "activation energy, eV": {"r²SCAN": 2.04, "PBEsol": 2.5, "RPBE": 1.95, "spread": "0.55 eV, or 25% of their mean size"}, "r²SCAN prefactor, cm²/s": 2e-06, "r²SCAN activation volume, in atoms' volumes": 1.12, "log10 of D, in cm²/s": {"100 °C": {"r²SCAN": -33.2, "PBEsol": -36.1, "RPBE": -31.9, "spread": 4.2}, "300 °C": {"r²SCAN": -23.7, "PBEsol": -24.3, "RPBE": -22.8, "spread": 1.5}, "400 °C": {"r²SCAN": -21.0, "PBEsol": -21.1, "RPBE": -20.2, "spread": 0.9}}}, "Y": {"set mainly, in r²SCAN at 300 °C, by the": "Si antisite with a vacancy", "activation energy, eV": {"r²SCAN": 2.03, "PBEsol": 2.35, "RPBE": 1.92, "spread": "0.43 eV, or 21% of their mean size"}, "r²SCAN prefactor, cm²/s": 6e-06, "r²SCAN activation volume, in atoms' volumes": 1.14, "log10 of D, in cm²/s": {"100 °C": {"r²SCAN": -32.6, "PBEsol": -37.1, "RPBE": -31.3, "spread": 5.8}, "300 °C": {"r²SCAN": -23.1, "PBEsol": -26.1, "RPBE": -22.2, "spread": 3.9}, "400 °C": {"r²SCAN": -20.4, "PBEsol": -23.0, "RPBE": -19.7, "spread": 3.3}}}, "whole formula units": {"set mainly, in r²SCAN at 300 °C, by the": "Si interstitial", "activation energy, eV": {"r²SCAN": 2.64, "PBEsol": 2.36, "RPBE": 2.49, "spread": "0.28 eV, or 11% of their mean size"}, "r²SCAN prefactor, cm²/s": 0.007, "r²SCAN activation volume, in atoms' volumes": 0.18, "log10 of D, in cm²/s": {"100 °C": {"r²SCAN": -37.8, "PBEsol": -36.9, "RPBE": -35.9, "spread": 1.9}, "300 °C": {"r²SCAN": -25.4, "PBEsol": -25.8, "RPBE": -24.2, "spread": 1.6}, "400 °C": {"r²SCAN": -21.9, "PBEsol": -22.7, "RPBE": -20.9, "spread": 1.8}}}}}, "0.2 at.% more Y": {"along a": {"each carrier's activation energy at its limiting saddle, eV": {"Si vacancy": {"r²SCAN": 4.52, "PBEsol": 4.71, "RPBE": 4.15}, "Y vacancy": {"r²SCAN": 5.99, "PBEsol": 6.22, "RPBE": 5.61}, "Si antisite with a vacancy": {"r²SCAN": 11.37, "PBEsol": 11.49, "RPBE": 10.6}, "Y antisite with a vacancy": {"r²SCAN": 3.47, "PBEsol": 3.64, "RPBE": 3.22}, "divacancy": {"r²SCAN": 5.47, "PBEsol": 5.65, "RPBE": 4.99}, "Si interstitial": {"r²SCAN": 6.16, "PBEsol": 5.98, "RPBE": 5.8}, "Y interstitial": {"r²SCAN": 5.62, "PBEsol": 5.2, "RPBE": 5.39}}, "Si": {"set mainly, in r²SCAN at 300 °C, by the": "Y antisite with a vacancy", "activation energy, eV": {"r²SCAN": 3.47, "PBEsol": 3.64, "RPBE": 3.22, "spread": "0.42 eV, or 12% of their mean size"}, "r²SCAN prefactor, cm²/s": 0.008, "r²SCAN activation volume, in atoms' volumes": 0.96, "log10 of D, in cm²/s": {"100 °C": {"r²SCAN": -49.0, "PBEsol": -51.1, "RPBE": -45.8, "spread": 5.3}, "300 °C": {"r²SCAN": -32.6, "PBEsol": -34.0, "RPBE": -30.6, "spread": 3.4}, "400 °C": {"r²SCAN": -28.1, "PBEsol": -29.2, "RPBE": -26.4, "spread": 2.8}}}, "Y": {"set mainly, in r²SCAN at 300 °C, by the": "Y antisite with a vacancy", "activation energy, eV": {"r²SCAN": 3.47, "PBEsol": 3.64, "RPBE": 3.22, "spread": "0.42 eV, or 12% of their mean size"}, "r²SCAN prefactor, cm²/s": 0.002, "r²SCAN activation volume, in atoms' volumes": 0.96, "log10 of D, in cm²/s": {"100 °C": {"r²SCAN": -49.6, "PBEsol": -51.7, "RPBE": -46.4, "spread": 5.3}, "300 °C": {"r²SCAN": -33.2, "PBEsol": -34.6, "RPBE": -31.2, "spread": 3.4}, "400 °C": {"r²SCAN": -28.7, "PBEsol": -29.8, "RPBE": -27.0, "spread": 2.8}}}, "whole formula units": {"set mainly, in r²SCAN at 300 °C, by the": "Si vacancy", "activation energy, eV": {"r²SCAN": 4.54, "PBEsol": 4.73, "RPBE": 4.17, "spread": "0.56 eV, or 12% of their mean size"}, "r²SCAN prefactor, cm²/s": 0.08, "r²SCAN activation volume, in atoms' volumes": 1.4, "log10 of D, in cm²/s": {"100 °C": {"r²SCAN": -62.4, "PBEsol": -64.9, "RPBE": -57.4, "spread": 7.5}, "300 °C": {"r²SCAN": -41.0, "PBEsol": -42.7, "RPBE": -37.8, "spread": 4.9}, "400 °C": {"r²SCAN": -35.1, "PBEsol": -36.5, "RPBE": -32.4, "spread": 4.1}}}}, "along b": {"each carrier's activation energy at its limiting saddle, eV": {"Si vacancy": {"r²SCAN": 4.63, "PBEsol": 4.86, "RPBE": 4.27}, "Y vacancy": {"r²SCAN": 6.45, "PBEsol": 6.73, "RPBE": 6.04}, "Si antisite with a vacancy": {"r²SCAN": 11.46, "PBEsol": 11.56, "RPBE": 10.7}, "Y antisite with a vacancy": {"r²SCAN": 4.07, "PBEsol": 3.99, "RPBE": 3.7}, "divacancy": {"r²SCAN": 5.47, "PBEsol": 5.65, "RPBE": 4.99}, "Si interstitial": {"r²SCAN": 6.16, "PBEsol": 5.98, "RPBE": 5.8}, "Y interstitial": {"r²SCAN": 6.26, "PBEsol": 5.98, "RPBE": 6.03}}, "Si": {"set mainly, in r²SCAN at 300 °C, by the": "Y antisite with a vacancy", "activation energy, eV": {"r²SCAN": 4.08, "PBEsol": 3.98, "RPBE": 3.7, "spread": "0.38 eV, or 10% of their mean size"}, "r²SCAN prefactor, cm²/s": 0.08, "r²SCAN activation volume, in atoms' volumes": 0.83, "log10 of D, in cm²/s": {"100 °C": {"r²SCAN": -56.3, "PBEsol": -55.2, "RPBE": -51.5, "spread": 4.8}, "300 °C": {"r²SCAN": -37.0, "PBEsol": -36.4, "RPBE": -34.0, "spread": 3.0}, "400 °C": {"r²SCAN": -31.7, "PBEsol": -31.2, "RPBE": -29.2, "spread": 2.5}}}, "Y": {"set mainly, in r²SCAN at 300 °C, by the": "Y antisite with a vacancy", "activation energy, eV": {"r²SCAN": 4.08, "PBEsol": 3.98, "RPBE": 3.7, "spread": "0.38 eV, or 10% of their mean size"}, "r²SCAN prefactor, cm²/s": 0.02, "r²SCAN activation volume, in atoms' volumes": 0.83, "log10 of D, in cm²/s": {"100 °C": {"r²SCAN": -56.9, "PBEsol": -55.8, "RPBE": -52.1, "spread": 4.8}, "300 °C": {"r²SCAN": -37.6, "PBEsol": -37.0, "RPBE": -34.6, "spread": 3.0}, "400 °C": {"r²SCAN": -32.3, "PBEsol": -31.8, "RPBE": -29.8, "spread": 2.5}}}, "whole formula units": {"set mainly, in r²SCAN at 300 °C, by the": "Si vacancy", "activation energy, eV": {"r²SCAN": 4.63, "PBEsol": 4.86, "RPBE": 4.27, "spread": "0.60 eV, or 13% of their mean size"}, "r²SCAN prefactor, cm²/s": 0.5, "r²SCAN activation volume, in atoms' volumes": 1.43, "log10 of D, in cm²/s": {"100 °C": {"r²SCAN": -62.8, "PBEsol": -66.0, "RPBE": -58.0, "spread": 8.0}, "300 °C": {"r²SCAN": -41.0, "PBEsol": -43.0, "RPBE": -37.9, "spread": 5.1}, "400 °C": {"r²SCAN": -35.0, "PBEsol": -36.7, "RPBE": -32.3, "spread": 4.4}}}}, "along c": {"each carrier's activation energy at its limiting saddle, eV": {"Si vacancy": {"r²SCAN": 1.27, "PBEsol": 1.32, "RPBE": 1.1}, "Y vacancy": {"r²SCAN": 5.99, "PBEsol": 6.22, "RPBE": 5.61}, "Si antisite with a vacancy": {"r²SCAN": 11.37, "PBEsol": 11.49, "RPBE": 10.6}, "Y antisite with a vacancy": {"r²SCAN": 2.47, "PBEsol": 2.4, "RPBE": 2.25}, "divacancy": {"r²SCAN": 4.91, "PBEsol": 5.18, "RPBE": 4.53}, "Si interstitial": {"r²SCAN": 5.74, "PBEsol": 5.56, "RPBE": 5.37}, "Y interstitial": {"r²SCAN": 6.04, "PBEsol": 5.63, "RPBE": 5.87}}, "Si": {"set mainly, in r²SCAN at 300 °C, by the": "Si vacancy", "activation energy, eV": {"r²SCAN": 1.27, "PBEsol": 1.32, "RPBE": 1.1, "spread": "0.22 eV, or 18% of their mean size"}, "r²SCAN prefactor, cm²/s": 0.002, "r²SCAN activation volume, in atoms' volumes": 0.47, "log10 of D, in cm²/s": {"100 °C": {"r²SCAN": -19.8, "PBEsol": -20.5, "RPBE": -17.6, "spread": 2.9}, "300 °C": {"r²SCAN": -13.8, "PBEsol": -14.3, "RPBE": -12.4, "spread": 1.9}, "400 °C": {"r²SCAN": -12.2, "PBEsol": -12.5, "RPBE": -11.0, "spread": 1.5}}}, "Y": {"set mainly, in r²SCAN at 300 °C, by the": "Y antisite with a vacancy", "activation energy, eV": {"r²SCAN": 2.47, "PBEsol": 2.4, "RPBE": 2.27, "spread": "0.20 eV, or 8% of their mean size"}, "r²SCAN prefactor, cm²/s": 0.0003, "r²SCAN activation volume, in atoms' volumes": 0.28, "log10 of D, in cm²/s": {"100 °C": {"r²SCAN": -36.9, "PBEsol": -35.8, "RPBE": -34.4, "spread": 2.5}, "300 °C": {"r²SCAN": -25.3, "PBEsol": -24.5, "RPBE": -23.6, "spread": 1.7}, "400 °C": {"r²SCAN": -22.1, "PBEsol": -21.3, "RPBE": -20.6, "spread": 1.5}}}, "whole formula units": {"set mainly, in r²SCAN at 300 °C, by the": "Y antisite with a vacancy", "activation energy, eV": {"r²SCAN": 2.47, "PBEsol": 2.4, "RPBE": 2.27, "spread": "0.20 eV, or 8% of their mean size"}, "r²SCAN prefactor, cm²/s": 0.0006, "r²SCAN activation volume, in atoms' volumes": 0.28, "log10 of D, in cm²/s": {"100 °C": {"r²SCAN": -36.6, "PBEsol": -35.5, "RPBE": -34.1, "spread": 2.5}, "300 °C": {"r²SCAN": -25.0, "PBEsol": -24.2, "RPBE": -23.3, "spread": 1.7}, "400 °C": {"r²SCAN": -21.8, "PBEsol": -21.0, "RPBE": -20.3, "spread": 1.5}}}}}}, "for reference, copper, calculated alike": {"set mainly, in r²SCAN at 300 °C, by the": "Cu vacancy", "activation energy, eV": {"r²SCAN": 1.96, "PBEsol": 2.07, "RPBE": 1.68, "spread": "0.39 eV, or 20% of their mean size"}, "r²SCAN prefactor, cm²/s": 0.05, "r²SCAN activation volume, in atoms' volumes": 0.83, "log10 of D, in cm²/s": {"100 °C": {"r²SCAN": -27.8, "PBEsol": -29.3, "RPBE": -24.1, "spread": 5.2}, "300 °C": {"r²SCAN": -18.6, "PBEsol": -19.5, "RPBE": -16.1, "spread": 3.4}, "400 °C": {"r²SCAN": -16.0, "PBEsol": -16.8, "RPBE": -13.9, "spread": 2.9}}}, "doubts": ["Some of these results are doubtful; see the notes after them."], "notes_on_the_results": {"doubts": ["For the Si vacancy: The potential's search left paths untried or unsettled that might be lower along a and along b.", "For the Si antisite with a vacancy: The potential's search left paths untried or unsettled that might be lower.", "For the Si interstitial: The potential's search left paths untried or unsettled that might be lower."]}}